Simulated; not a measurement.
{"material": "Fm-3m LaAs(100) on Fm-3m MgO(100)", "family": "junctions of semiconductors and insulators", "design": {"substrate": "MgO", "film": "LaAs", "fit": 1}, "method": "Our DFT code. r²SCAN+rVV10 with PAW at 480 eV and a dipole correction, on two stoichiometric slabs that meet at one interface, in vacuum. A metal's slab is about 12 Å thick, and another's about 18 to 22 Å, or less in the densest crystals. The learned potential PET-MAD, with D3, thins the strained film, relaxes each slab's far face, and searches the placings of a few stored endings. It moves a magnetic metal, and some other magnets, only as a whole, and those thin as a usual metal does. For up to three pairs of endings, DFT then relaxes up to 6 Å on each side of the interface, with the rest of the film rigid, and the same atoms of each slab alone. The values are those of the pair with the highest work of separation less the cost of its two cuts, which is the potential's less what the bare slabs gain in DFT. Band edges are the unstrained bulk crystals' in HSE06, plus spin–orbit shifts from r²SCAN in VASP where an element is as heavy as Cu (in a magnet, only with Se, Br, Te or I). They are lined up by the atoms' potentials in each slab's middle, and followed to the interface along any field there. Where a metal's carriers enter r²SCAN's own bands, they are read just behind the relaxed atoms. The crystals were relaxed once beforehand in VASP's r²SCAN+rVV10, and PET-MAD ranked their faces.", "check_against_measurements": {"summary": "The valence offsets were compared with published measurements on 103 pairs, whatever face was measured, and the conduction offsets on 40, many of them derived from measured gaps. They were 0.91 and 0.93 eV off (root mean square). Half of the valence offsets were within 0.38 eV, but 19 missed by over 1 eV, and the worst by 3.9 eV. Sorted afterwards, those with a face that is said to be made neutral by a partly filled plane, or with a warning of a field, did no better than predicting no change, and those with a gap of over 6 eV were about 1.2 eV off. The work and the dipole are unchecked. About a fifth of the library was added after this comparison: most of its magnets, ordered alloys and semimetals, every crystal of over 24 atoms, and those with Pr, Nd or a noble gas.", "properties": {"valence offset": {"bar": "missed, with a mean error in a change of 0.92 eV, against a bar of 0.35 and 1.76 for predicting no change", "least_change_taken_as_resolved": "0.95 eV"}, "conduction offset": {"bar": "missed, with a mean error in a change of 0.70 eV, against a bar of 0.35 and 1.42 for predicting no change", "least_change_taken_as_resolved": "0.95 eV"}}}, "known_limit": "Our DFT code often warns that a k-mesh, which is shifted off Γ, lacks the crystal's symmetry. For 107 bulk crystals with that warning, the HSE06 gaps were within 0.1 eV of VASP's. Its effect on the slabs is untested.", "no_result": "LaAs has no gap in HSE06 with spin–orbit coupling.", "run_times": ["structure search with the learned potential PET-MAD and D3 (226 atoms): 296 s on 16 vCPUs (AMD EPYC).", "r²SCAN+rVV10 potentials and edges of a bulk crystal in our DFT code, 2 runs (2 atoms): 5 to 6 s each on 16 vCPUs (AMD EPYC, Intel Xeon).", "HSE06 band edges of a bulk crystal in our DFT code, 2 runs (2 atoms): 4 to 5 s each on 16 vCPUs (AMD EPYC)."]}